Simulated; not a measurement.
{"film": "amorphous In–Ga–Zn oxide (In:Ga:Zn = 1:2:1)", "defect": "an oxygen vacancy", "series": "Oxygen vacancies in amorphous In–Ga–Zn oxide (In:Ga:Zn = 1:2:1), from site to site", "method": "Plane-wave PAW DFT in our DFT code, at the one k-point (¼, ¼, ¼) and at the film's own fixed lattice. r²SCAN found the structures, with the middle of a smooth cutoff at 330 eV in the searches and then at 540 eV. HSE06, DD-PBE0 and HISS are single points at those structures, at 510 eV. DD-PBE0 has 1/ε∞ = 0.287 of exact exchange, by the film's calculated ε∞, and HISS is a double range-separated hybrid. An even number of electrons was relaxed without spin, and then tested for a lower magnetic state in r²SCAN, but in the hybrids only at saddles with a narrow gap. \"HSE06, relaxed\" is no single point, but has each structure converged again in HSE06. At each charge DFT relaxed starting structures about the site, and for a full shell that stayed there a learned potential proposed more. The lowest form at the site was taken, which needn't be the lowest in the cell. Where hops were searched, it then settled, step by step, into any lower minimum that it reaches with its electrons kept, either over less than 0.2 eV or, if that minimum is no hop away, by a way no higher than its lowest hop. Values are for the settled form unless they say otherwise. A vacancy lies at that O site of the perfect film which is left over when all O are matched to those by the least movement, so it can move while trapped electrons stay on some of the same metals. An ionised one often settles at another site, and its main level then includes that move. Annealing, which wasn't done, would let an ionised one find lower sites and the glass close up further about it, and so raise its levels. A hop moves an O or H by over 1.5 Å to another site, or changes what an H is bonded to. It keeps any trapped electrons at every minimum and saddle on its way, and in r²SCAN has a barrier back of at least 0.15 eV. Its barrier is r²SCAN's highest saddle over the start, with no zero-point energy or correction for images. Where it has several, those within 0.1 eV of that one were tested too, and some lower ones, as where its prefactor is large. Its rate adds the waiting time over any of them that lengthens the wait by a quarter or more in some method. An untested one may still be the slowest. A rate is along that one way, and counts no time in any minimum but the start. A hop's end may fall further. A single hop may be undone, so these aren't the activation energies of diffusion. Climbing-image nudged elastic bands (NEBs) ran towards the likeliest neighbouring minima. A saddle was sought at each hump, and any that converged was relaxed down both sides, until saddles, or NEBs with no hump, joined the two ends, or a few rounds had run. The lowest hops found are given, with each sort of end in turn. Rates are from harmonic transition-state theory with quantum modes and no thermal expansion, times Skodje and Truhlar's tunnelling factor for a parabolic barrier. A prefactor is one saddle's rate divided by exp(−barrier/kT), so it includes the zero-point energy, which the barrier leaves out. Every method's rate has r²SCAN's prefactor, in which any other mode within 15 cm⁻¹ of zero counts as 15. The modes are the whole cell's, at the lower cutoff. Structures and charges are r²SCAN's. In, Ga and Zn count as bonded to O within 2.65, 2.35 and 2.5 Å, and to H within 2.45, 2.2 and 2.25. A bond to O is broken or made if it passes that by 0.15 Å on both sides. Coordinates are in Å from the O, the vacant site, the H or the middle of two H.", "film's_making": "The film is modelled by 8 cubic, periodic and stoichiometric cells of 171 atoms, with no surface and no hydrogen of their own. A learned potential cooled each from a melt, at 10 K/ps from 1,900 to 700 K, at no pressure. r²SCAN relaxed the cells to zero pressure, though a cube keeps a shear stress of about 1 GPa, and aged them: it put a vacancy (neutral, and +2) or a proton at each O, or a hydride beside each metal atom, relaxed, undid that and relaxed again, and kept any form that was over 0.04 eV lower with no O–O or metal–metal bond. A wider search can still find lower ones. A sputtered or ALD film isn't made so, and its structure may differ.", "known_errors": "At 34 sites r²SCAN's search was repeated with twice the effort and another seed. Of their 50 lowest barriers, 37 stayed within 0.05 eV. The rest moved by a median of 24%, and three several-fold, mostly as the defect began in another form. At the full cutoff and with opposite finite differences, 12 hops' r²SCAN prefactors moved by 0.08 of a decade (root mean square; 20%), but the harmonic approximation itself wasn't tested. Converged again in cells eight times as large, in r²SCAN at the lower cutoff, 61 barriers moved by 0.10 eV (root mean square; 12% of their mean), and most where the defect rearranges the film widely. Nine more had saddles whose filled level lay over r²SCAN's conduction edge or within 0.3 eV of it, and at least four of those ionised. Even with their electrons kept at the defect, the nine fell by 25% on average (17% in HSE06 at those structures), and two by over 75%. At the same structures, 31 r²SCAN barriers differed in VASP by 0.05 eV (root mean square; 6%). Against the RPA at the same structures, 36 barriers of defects with H were on average 12% lower in r²SCAN, and 7 to 8% in HSE06 and DD-PBE0, while HISS's scattered by 12%. For 24 of bare vacancies, the root mean square difference was 5% in HSE06 and DD-PBE0, 10% in r²SCAN and 14% in HISS. ", "lab_check": "We found no measured barrier or rate that is known to be this defect's, so these values are unchecked. Models of films' anneals and transistors' drift that were built on like calculations have missed their tests against measurements.", "cell": {"atoms": "In18 Ga36 Zn18 O99", "side_Å": 12.88, "film's_density_g/cm³": 5.66}, "site": "cell 2, site 126 (In3), an O that was chosen at random, apart from its cell's others, but its defect then led to a lower form of the cell, in which it needn't be a typical one", "charges": [{"charge": "+2", "start": {"vacant_O_site_in_the_perfect_film": {"its_metals_(and_how_many_O_each_has)": "In at 2.06 Å (6 O), In at 2.10 Å (6 O), In at 2.12 Å (5 O)", "Bader_charge_e": -1.26, "electron's_potential_energy_over_the_mean_at_O_eV": 0.51}}, "search": "18 relaxations at neighbouring places, 60 NEBs and 57 saddles", "hops": [{"hop": "the vacancy moves", "saddles_on_the_way": 4, "at_the_highest": "a rearrangement on the way", "film's_change": {"furthest_move": "O by 1.97 Å", "move_over_0.5_Å": "7 O, 2 Zn and 2 Ga", "bonds_broken": "4 In–O, 3 Ga–O and 4 Zn–O", "bonds_made": "3 In–O, 3 Ga–O and 2 Zn–O"}, "saddle": {"its_unstable_mode_moves_most": "O", "moving_O's_metals": "Ga at 1.91 Å (5 O), In at 2.06 Å (6 O)", "atoms_within_3.5_Å_of_the_moving_O_xyz": "O 0.00 0.00 0.00; Ga -0.74 0.47 -1.70; In 1.05 -1.74 0.31; Ga -0.67 -0.02 2.32; Ga -0.08 2.46 0.40; O -1.45 1.98 -0.72; O 0.76 -1.21 2.33; O -0.27 1.77 2.09; O 0.98 0.59 -2.52; O -1.95 -0.97 -1.77; O -2.03 -1.20 1.80; O 1.75 2.49 0.16; In 2.66 1.07 -1.25; In -3.04 -0.80 0.10; O 3.14 -0.45 0.16; O 1.92 -2.20 -1.58; O -0.65 -3.34 -0.62", "imaginary_wavenumber_cm⁻¹": 37}, "end": {"metals_about_the_emptied_site": "InGaZn"}, "end_over_the_start_eV": {"r²SCAN": -0.4, "HSE06": -0.5, "DD-PBE0": -0.52, "HISS": -0.6, "HSE06, relaxed": -0.51}, "barrier_eV": {"r²SCAN": 0.21, "HSE06": 0.18, "DD-PBE0": 0.18, "HISS": 0.2}, "barrier's_range_across_methods": {"eV": 0.04, "percent_of_their_mean": 19}, "zero-point_change_eV": 0.0, "other_saddles_that_slow_it": [{"over_r²SCAN's_highest_eV": {"r²SCAN": -0.09, "HSE06": -0.08, "DD-PBE0": -0.09, "HISS": -0.1}, "imaginary_wavenumber_cm⁻¹": 56, "zero-point_change_eV": 0.0, "prefactor_THz": {"100 °C": 0.9, "250 °C": 0.93, "400 °C": 0.94}}, {"over_r²SCAN's_highest_eV": {"r²SCAN": -0.09, "HSE06": -0.13, "DD-PBE0": -0.15, "HISS": -0.25}, "imaginary_wavenumber_cm⁻¹": 42, "zero-point_change_eV": 0.02, "prefactor_THz": {"100 °C": 0.68, "250 °C": 0.76, "400 °C": 0.79}}], "rates": {"100 °C": {"prefactor_THz": 1.9, "log10_of_the_rate_per_second": {"r²SCAN": 9.3, "HSE06": 9.8, "DD-PBE0": 9.8, "HISS": 9.5}, "range_in_decades": 0.5}, "250 °C": {"prefactor_THz": 2.0, "log10_of_the_rate_per_second": {"r²SCAN": 10.0, "HSE06": 10.4, "DD-PBE0": 10.4, "HISS": 10.2}, "range_in_decades": 0.4}, "400 °C": {"prefactor_THz": 2.0, "log10_of_the_rate_per_second": {"r²SCAN": 10.4, "HSE06": 10.7, "DD-PBE0": 10.7, "HISS": 10.6}, "range_in_decades": 0.3}}, "notes": ["At the saddle, a run in relaxed HSE06 failed.", "Its rates count the other saddles given too, while the barrier and the prefactor beside them are those of r²SCAN's highest alone. A height over it is from single points at both saddles, as the search left them, with spin tested only at a narrow gap."]}, {"hop": "the vacancy moves", "saddles_on_the_way": 5, "at_the_highest": "a rearrangement on the way", "film's_change": {"furthest_move": "O by 3.11 Å", "move_over_0.5_Å": "7 O, 2 Zn, 3 Ga and 1 In", "bonds_broken": "4 In–O, 4 Ga–O and 2 Zn–O", "bonds_made": "5 In–O, 4 Ga–O and 2 Zn–O"}, "saddle": {"its_unstable_mode_moves_most": "O", "moving_O's_metals": "Ga at 1.82 Å (4 O), In at 2.06 Å (5 O), In at 2.32 Å (7 O)", "atoms_within_3.5_Å_of_the_moving_O_xyz": "O 0.00 0.00 0.00; Ga 0.76 1.49 -0.70; In 0.14 -1.94 -0.70; In -1.55 -0.47 1.66; O 0.32 0.05 2.66; O -0.64 1.86 -1.85; O -1.44 -2.29 0.59; Zn -1.36 0.11 -2.51; Ga 1.60 -1.22 2.09; O 1.70 -2.40 0.63; O -2.86 0.80 0.58; O 1.61 2.55 0.62; O 2.18 1.16 -1.94; O 3.13 0.22 0.41; O -0.85 -1.85 -2.48; Ga 2.96 -0.40 -1.35; In 0.24 2.23 2.40; O 2.03 -1.95 -1.91; O -1.15 3.05 1.05", "imaginary_wavenumber_cm⁻¹": 61}, "end": {"metals_about_the_emptied_site": "In2Ga2"}, "end_over_the_start_eV": {"r²SCAN": -0.85, "HSE06": -0.92, "DD-PBE0": -0.88, "HISS": -0.8, "HSE06, relaxed": -0.92}, "barrier_eV": {"r²SCAN": 0.3, "HSE06": 0.24, "DD-PBE0": 0.25, "HISS": 0.25, "HSE06, relaxed": 0.23}, "barrier's_range_across_methods": {"eV": 0.06, "percent_of_their_mean": 24}, "zero-point_change_eV": -0.02, "other_saddles_that_slow_it": [{"over_r²SCAN's_highest_eV": {"r²SCAN": -0.08, "HSE06": -0.06, "DD-PBE0": -0.07, "HISS": -0.05}, "imaginary_wavenumber_cm⁻¹": 37, "zero-point_change_eV": 0.0, "prefactor_THz": {"100 °C": 1.9, "250 °C": 2.0, "400 °C": 2.0}}, {"over_r²SCAN's_highest_eV": {"r²SCAN": -0.1, "HSE06": -0.1, "DD-PBE0": -0.07, "HISS": 0.02}, "imaginary_wavenumber_cm⁻¹": 81, "zero-point_change_eV": -0.04, "prefactor_THz": {"100 °C": 2.4, "250 °C": 1.9, "400 °C": 1.8}}], "rates": {"100 °C": {"prefactor_THz": 4.8, "log10_of_the_rate_per_second": {"r²SCAN": 8.6, "HSE06": 9.3, "DD-PBE0": 9.1, "HISS": 8.6, "HSE06, relaxed": 9.4}, "range_in_decades": 0.8}, "250 °C": {"prefactor_THz": 4.5, "log10_of_the_rate_per_second": {"r²SCAN": 9.6, "HSE06": 10.1, "DD-PBE0": 10.0, "HISS": 9.5, "HSE06, relaxed": 10.1}, "range_in_decades": 0.6}, "400 °C": {"prefactor_THz": 4.4, "log10_of_the_rate_per_second": {"r²SCAN": 10.1, "HSE06": 10.5, "DD-PBE0": 10.4, "HISS": 10.0, "HSE06, relaxed": 10.6}, "range_in_decades": 0.5}}, "notes": ["Its rates count the other saddles given too, while the barrier and the prefactor beside them are those of r²SCAN's highest alone. A height over it is from single points at both saddles, as the search left them, with spin tested only at a narrow gap. Relaxed HSE06 takes HSE06's."]}, {"hop": "the vacancy moves", "saddles_on_the_way": 1, "film's_change": {"furthest_move": "O by 2.71 Å", "move_over_0.5_Å": "9 O, 3 In, 1 Ga and 2 Zn", "bonds_broken": "5 In–O, 5 Ga–O and 4 Zn–O", "bonds_made": "7 In–O, 3 Ga–O and 3 Zn–O"}, "saddle": {"its_unstable_mode_moves_most": "O", "moving_O's_metals": "In at 2.08 Å (5 O), Zn at 2.12 Å (5 O), Ga at 2.19 Å (5 O), Ga at 2.21 Å (5 O)", "atoms_within_3.5_Å_of_the_moving_O_xyz": "O 0.00 0.00 0.00; In 0.36 0.78 -1.89; Zn 1.44 -1.36 0.75; Ga -1.38 -1.18 1.23; Ga 0.49 1.09 1.85; O 0.20 -0.75 2.27; O -0.99 2.21 1.60; O 1.31 -2.67 -0.59; O -0.34 2.91 -0.93; O 2.42 1.00 -1.63; O -2.78 0.06 1.37; O 2.10 1.90 1.41; O -1.73 -2.66 0.18; O -0.24 -0.86 -3.18", "imaginary_wavenumber_cm⁻¹": 50}, "end": {"metals_about_the_emptied_site": "In2Ga2"}, "end_over_the_start_eV": {"r²SCAN": 0.03, "HSE06": -0.06, "DD-PBE0": -0.04, "HISS": 0.0, "HSE06, relaxed": -0.08}, "barrier_eV": {"r²SCAN": 1.04, "HSE06": 0.99, "DD-PBE0": 1.0, "HISS": 1.05}, "barrier's_range_across_methods": {"eV": 0.07, "percent_of_their_mean": 7}, "zero-point_change_eV": -0.02, "rates": {"100 °C": {"prefactor_THz": 4.9, "log10_of_the_rate_per_second": {"r²SCAN": -1.3, "HSE06": -0.6, "DD-PBE0": -0.9, "HISS": -1.5}, "range_in_decades": 0.9}, "250 °C": {"prefactor_THz": 4.9, "log10_of_the_rate_per_second": {"r²SCAN": 2.7, "HSE06": 3.2, "DD-PBE0": 3.0, "HISS": 2.6}, "range_in_decades": 0.6}, "400 °C": {"prefactor_THz": 4.9, "log10_of_the_rate_per_second": {"r²SCAN": 4.9, "HSE06": 5.3, "DD-PBE0": 5.2, "HISS": 4.8}, "range_in_decades": 0.5}}, "notes": ["At the saddle, a run in relaxed HSE06 failed."]}]}, {"charge": "0", "start": {"vacant_O_site_in_the_perfect_film": {"its_metals_(and_how_many_O_each_has)": "In at 2.06 Å (6 O), In at 2.10 Å (6 O), In at 2.12 Å (5 O)", "Bader_charge_e": -1.26, "electron's_potential_energy_over_the_mean_at_O_eV": 0.51}, "trapped_electrons": {"of_the_highest_filled_level": "In with 4 O has 26% (and gains 0.77 e), In with 5 O has 12% (and gains 0.31 e)", "closest_of_those_metals": "In–In at 2.76 Å, against 3.00 in the perfect film"}}, "search": "11 relaxations at neighbouring places, 22 NEBs and 20 saddles", "ionising": "It can give electrons to the conduction band. In r²SCAN the lowest such way found has its top 0.75 eV over the start. That is only an upper bound, and has no rate, since the band lies well over its true edge at this k-point. That way is lower than any hop that was found at this charge, so in r²SCAN it would probably ionise first.", "hops": [{"hop": "the vacancy moves", "saddles_on_the_way": 2, "film's_change": {"furthest_move": "O by 1.72 Å", "move_over_0.5_Å": "4 O, 2 Zn and 2 In", "bonds_broken": "2 In–O and 3 Zn–O", "bonds_made": "3 In–O, 1 Ga–O and 2 Zn–O"}, "saddle": {"its_unstable_mode_moves_most": "O", "moving_O's_metals": "Ga at 1.87 Å (4 O), In at 2.10 Å (4 O), In at 2.31 Å (6 O)", "atoms_within_3.5_Å_of_the_moving_O_xyz": "O 0.00 0.00 0.00; Ga -0.85 0.94 -1.38; In 0.76 -1.92 -0.36; In 0.63 2.00 0.96; O -0.20 2.58 -0.86; Zn -2.81 -1.22 0.21; O -0.79 1.87 2.45; O -0.33 0.57 -3.13; O 2.51 1.99 -0.17; O 2.82 -1.56 0.29; O -3.16 0.62 0.97; O -2.65 0.99 -1.85", "imaginary_wavenumber_cm⁻¹": 42}, "end": {"trapped_electrons": {"of_the_highest_filled_level": "Zn with 3 O has 22% (and gains 0.46 e), In with 3 O has 21% (and gains 0.68 e)", "closest_of_those_metals": "Zn–In at 2.64 Å, against 3.70 in the perfect film"}, "metals_about_the_emptied_site": "InGaZn"}, "end_over_the_start_eV": {"r²SCAN": 0.88, "HSE06": 0.94, "DD-PBE0": 0.98, "HISS": 1.16, "HSE06, relaxed": 0.94}, "barrier_eV": {"r²SCAN": 1.31, "HSE06": 1.6, "DD-PBE0": 1.81, "HISS": 2.21, "HSE06, relaxed": 1.62}, "barrier's_range_across_methods": {"eV": 0.9, "percent_of_their_mean": 53}, "zero-point_change_eV": -0.09, "rates": {"100 °C": {"prefactor_THz": 64.0, "log10_of_the_rate_per_second": {"DD-PBE0": -10.6}}, "250 °C": {"prefactor_THz": 42.0, "log10_of_the_rate_per_second": {"DD-PBE0": -3.8}}, "400 °C": {"prefactor_THz": 36.0, "log10_of_the_rate_per_second": {"DD-PBE0": 0.0}}}, "notes": ["At the saddle, in r²SCAN, HSE06, HISS and relaxed HSE06, the highest filled level lies over the conduction edge or within 0.3 eV of it, so in a larger cell the band may take its electrons.", "At the saddle, the program warns of gap_may_close in HSE06 and relaxed HSE06."]}], "notes": ["Its first way out only rearranged the O about it, while its electrons stayed on the same two metals. The search went on past such minima, and counted them as its own site."]}], "note_on_the_runs": "A run of rough relaxations has up to four, with the time of all and the steps of the longest.", "run_times": ["rough r²SCAN relaxations of a search, in our DFT code, 26 runs (170 atoms): 106 to 585 s each on 8 vCPUs (AMD EPYC).", "rough r²SCAN bands, with their saddles and descents, in our DFT code, 194 runs (170 atoms): 76 to 1,894 s each on 8 vCPUs (AMD EPYC, Intel Xeon).", "r²SCAN saddle search and single point, in our DFT code, 5 runs (170 atoms): 183 to 636 s each on 8 vCPUs (AMD EPYC, Intel Xeon).", "single points in HSE06, DD-PBE0, HISS, with the search for lower states, in our DFT code, 3 runs (170 atoms): 41 to 139 s each on one H100.", "r²SCAN relaxation and single point, in our DFT code, 4 runs (170 atoms): 132 to 199 s each on 8 vCPUs (AMD EPYC).", "single points in HSE06, DD-PBE0, HISS, with the search for lower states, in our DFT code, 5 runs (170 atoms): 36 to 39 s each on one H200.", "HSE06 relaxation and single point, in our DFT code, 3 runs (170 atoms): 20 to 25 s each on one H200.", "the whole cell's rough r²SCAN force constants, by finite differences, in our DFT code, 3 runs (170 atoms): 160 to 165 s each on one H200.", "the whole cell's rough r²SCAN force constants, by finite differences, in our DFT code, 7 runs (170 atoms): 180 to 263 s each on one H100.", "HSE06 saddle search and single point, in our DFT code (170 atoms): 42 s on one H200.", "rough r²SCAN bands, with their saddles and descents, in our DFT code, 4 runs (170 atoms): 15 to 41 s each on one H100.", "HSE06 saddle search and single point, in our DFT code (170 atoms): 43 s on one H100.", "HSE06 relaxation and single point, in our DFT code (170 atoms): 26 s on one H100.", "single points in r²SCAN, HSE06, DD-PBE0, HISS, with the search for lower states, in our DFT code, 6 runs (170 atoms): 40 to 60 s each on one H100."]}